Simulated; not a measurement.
{"formula": "BaBiAs", "space_group": "P2_1/m", "property": "orbital make-up of the electronic states", "method": {"name": "r²SCAN+rVV10, with Löwdin's projections of the states", "program": "our DFT code", "known_error": "In our tests on 61 crystals, our DFT code and VASP agreed within 0.05 eV on a centre and 1 point on a share nine times in ten, but another choice of orbitals often changes a share by 10 to 60% of itself, and typically moves a centre by 0.1 eV, or by 0.3 for an early metal's d and 0.7 for a metal's p."}, "notes": ["Our DFT code projects the states on free atoms' orbitals, made orthogonal by Löwdin's method, and our own script averages over energy, so counts and shares are approximate.", "A shell's centre is the mean energy of the middle 80% of its filled states, over all its element's atoms, and its marks are the means around their 10% and 90% points. Its count includes its share of the bonds, so a formally empty shell has one too.", "Energies are from the Fermi level, and states are counted down to −17 eV. A shell may have gaps between its marks, so its centre is a mean and needn't be a level. Weight in a distant band can pull a mark far out, and the centre too.", "Densities of states are of both spins, and are converged to about 5%, except beside narrow peaks and in dips. Those at the Fermi level are averaged over about 0.1 eV, so beside a steep edge they take in its tail.", "The rest of the states lies in shells that aren't named, such as most elements' outer s, or in no orbital, as between the atoms. Most metals' empty p shells aren't projected on, so their neighbours' counts and shares take in part of that weight.", "The empty d shell of Ba is projected on for the shares, and not for the counts.", "The d shell of Ba is wide enough to take in part of the neighbours' states, so its weight at the Fermi level can be too high.", "These states are calculated without spin–orbit coupling, which would split Ba 5p and Bi 6p."], "values": {"filled_shells": {"Ba 5p": {"electrons_per_atom": 6.0, "centre_eV": -13.57, "lower_mark_eV": -13.9, "upper_mark_eV": -12.8}, "Bi 6s": {"electrons_per_atom": 1.8, "centre_eV": -10.34, "lower_mark_eV": -12.0, "upper_mark_eV": -7.1}, "Bi 6p": {"electrons_per_atom": 3.6, "centre_eV": -1.88, "lower_mark_eV": -5.7, "upper_mark_eV": -0.5}, "As 4s": {"electrons_per_atom": 1.8, "centre_eV": -10.48, "lower_mark_eV": -13.3, "upper_mark_eV": -6.1}, "As 4p": {"electrons_per_atom": 4.0, "centre_eV": -2.58, "lower_mark_eV": -6.7, "upper_mark_eV": -0.8}}, "states_at_the_fermi_level_per_eV_per_atom": 0.37, "mean_states_per_eV_per_atom_in_ranges_from_the_fermi_level": {"−1.5 to 0 eV": 0.67, "−0.3 to 0 eV": 0.39, "0 to 0.3 eV": 0.31, "0 to 1.5 eV": 0.28}, "shares_at_the_fermi_level_percent": {"Bi 6p": 41, "As 4p": 29, "Ba 5d": 21, "As 4s": 3, "Bi 6s": 3, "the rest": 3}, "states_at_the_fermi_level_per_eV_per_atom_of_its_element": {"Ba 5d": 0.23, "Bi 6s": 0.028, "Bi 6p": 0.46, "As 4s": 0.032, "As 4p": 0.33}}, "structure": {"cell": {"a": 4.652, "b": 4.438, "c": 10.034, "beta": 102.46}, "sites": [["Ba", "2e", 0.0913, 0.25, 0.1942], ["Bi", "2e", 0.7194, 0.25, 0.4916], ["As", "2e", 0.471, 0.25, 0.936]], "relaxed_in": "r²SCAN+rVV10", "starting_structure": "a guess, made by putting other elements into another crystal's structure, and relaxing or resizing it with learned potentials"}, "ground_state": {"method": "r²SCAN+rVV10", "program": "our DFT code", "energy_above_hull_meV_per_atom": 1, "magnetic_order": "none"}, "notes_on_the_results": {"notes": ["Within 1.5 eV of the Fermi level the density of states, per eV and atom and averaged over about 0.1 eV, is highest (1.03) at −1.15 eV. Within 1.5 eV of the Fermi level it is lowest (0.16) at +0.60 eV."]}, "run_times": {"this_property": ["Our DFT code, r²SCAN+rVV10 single point with density of states, 2 runs (6 atoms, 256 k-points, 1,575-point k-mesh for the density of states): 23 to 29 s each on 16 vCPUs (AMD EPYC).", "Of these, the runs added for the analysis of the shells (methods run: r²SCAN+rVV10) used 7.7 vCPU-minutes.", "Of these, the runs added for the analysis of the Fermi level (methods run: r²SCAN+rVV10) used 6.1 vCPU-minutes.", "A calculation may also rest on runs that weren't added for it."]}}